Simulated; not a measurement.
{"formula": "Rb2Si3B2O10", "space_group": "Fdd2", "property": "orbital make-up of the electronic states", "method": {"name": "r²SCAN, with Löwdin's projections of the states", "program": "our DFT code", "known_error": "In our tests on 61 crystals, our DFT code and VASP agreed within 0.05 eV on a centre and 1 point on a share nine times in ten, but another choice of orbitals often changes a share by 10 to 60% of itself, and typically moves a centre by 0.1 eV, or by 0.3 for an early metal's d and 0.7 for a metal's p."}, "notes": ["Our DFT code projects the states on free atoms' orbitals, made orthogonal by Löwdin's method, and our own script averages over energy, so counts and shares are approximate.", "A shell's centre is the mean energy of the middle 80% of its filled states, over all its element's atoms, and its marks are the means around their 10% and 90% points. Its count includes its share of the bonds, so a formally empty shell has one too.", "What a shell has below the lowest energy that is counted, as in the 2s bands of N, O and F, is left out, so its count can be short.", "Energies are from the valence-band top, and states are counted down to −12 eV, or −17 for Rb 4p. A shell may have gaps between its marks, so its centre is a mean and needn't be a level. Weight in a distant band can pull a mark far out, and the centre too.", "The shares of the highest filled and the lowest empty state are means over any states that are degenerate with them. Those within 0.3 eV can differ, since a flatter band nearby can outweigh that state.", "These states are calculated without spin–orbit coupling, which would split Rb 4p.", "The remaining notes are on the crystal's structure and ground state.", "The gap in r²SCAN is typically 20 to 30% too narrow, by our tests."], "caution": "Some of these results are doubtful; see the notes after them.", "structure": {"cell": {"a": 16.408, "b": 17.732, "c": 6.085}, "sites": [["Rb", "16b", 0.0447, 0.196, 0], ["Si", "8a", 0, 0, 0.8996], ["Si", "16b", 0.0475, 0.086, 0.491], ["B", "16b", 0.0953, 0.4571, 0.7623], ["O", "16b", 0.0482, 0.417, 0.9297], ["O", "16b", 0.0571, 0.0531, 0.743], ["O", "16b", 0.0579, 0.4468, 0.5443], ["O", "16b", 0.0721, 0.1746, 0.4993], ["O", "16b", 0.104, 0.038, 0.322]], "relaxed_in": "r²SCAN", "starting_structure": "a guess, made by putting other elements into another crystal's structure, and relaxing or resizing it with learned potentials"}, "values": {"filled_shells": {"Rb 4p": {"electrons_per_atom": 6.0, "centre_eV": -8.43, "lower_mark_eV": -8.6, "upper_mark_eV": -8.2}, "Si 3p": {"electrons_per_atom": 0.9, "centre_eV": -4.58, "lower_mark_eV": -7.2, "upper_mark_eV": -1.6}, "B 2p": {"electrons_per_atom": 1.1, "centre_eV": -5.26, "lower_mark_eV": -7.2, "upper_mark_eV": -3.2}, "O 2p": {"electrons_per_atom": 5.1, "centre_eV": -2.62, "lower_mark_eV": -6.7, "upper_mark_eV": -0.3}}, "shares_within_0.3_eV_of_the_valence_band_top_percent": {"O 2p": 97, "Si 3p": 1, "the rest": 2}, "shares_within_0.3_eV_of_the_conduction_band_bottom_percent": {"O 2p": 2, "Si 3p": 1, "the rest": 97}, "shares_of_the_highest_filled_state_percent": {"O 2p": 98, "the rest": 2}, "shares_of_the_lowest_empty_state_percent": {"O 2p": 1, "the rest": 99}}, "ground_state": {"method": "r²SCAN", "program": "our DFT code", "energy_above_hull_meV_per_atom": 0, "magnetic_order": "none"}, "notes_on_the_results": {"notes": ["The highest energy at which Rb 4p holds most of the states is −8.22 eV, with no empty range between that and the next filled states.", "The rest of the states lies in shells that aren't named, such as most elements' outer s, or in no orbital, as between the atoms. At the conduction-band bottom it is so large that the named shells are a poor description. Most metals' empty p shells aren't projected on, so their neighbours' counts and shares take in part of that weight."]}, "run_times": {"this_property": ["Our DFT code, r²SCAN single point with density of states (34 atoms, 5×5×5 k-mesh, 10×10×10 k-mesh for the density of states): 4.5 min on 16 vCPUs (Intel Xeon)."]}}